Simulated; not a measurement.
{"material": "Pnma ZrPtGe(001) on P6₃/mmc MoSe₂(0001)", "family": "metals on semiconductors and insulators", "design": {"substrate": "MoSe2", "film": "ZrPtGe", "fit": 1}, "method": "One abrupt interface between two stoichiometric slabs in vacuum, at 0 K, with the film strained to the substrate. Indices are on the axes of each space group's standard setting. Each crystal was relaxed beforehand in r²SCAN+rVV10 in VASP. The learned potential PET-MAD ranked its faces and endings, and with D3 chose the arrangement, and but for magnetic metals and some other magnets set the film's thinning and inner displacements and each slab's far face, which DFT holds as they are. r²SCAN+rVV10 in our DFT code (PAW, 480 eV, dipole correction) relaxed up to 6 Å on each side of the interface, and the same atoms of each slab alone, for up to three pairs of endings. The values are those of the pair with the highest work of separation less the cost of its two cuts, which is the potential's less what the bare slabs gain in DFT. Band edges are those of the unstrained bulk crystals in HSE06, plus any spin–orbit shift from r²SCAN in VASP, lined up by the atoms' potentials in each slab's middle, and followed to the interface along any field there.", "check_against_measurements": {"summary": "The barriers were compared with published measurements on 249 pairs, whatever face was measured and with a pair's two barriers related by its measured gap, and were 0.45 eV off for electrons and 0.53 for holes (root mean square), with the largest misses on wide gaps. Their differences between two substrates under one metal beat predicting none, though for electrons only narrowly without the gaps of over 5 eV, but those between two metals on one substrate didn't: they were 0.44 eV off against 0.38, though 70% of those measured at 0.2 eV or more had the right sign. The works were compared with those of 62 pairs, mostly from liquid drops on ceramics or glass and then raised by 28% (the median by which the solid metals' calculated surface energies exceed their liquids' measured surface tensions), and were 0.76 J/m² too high on average, most of all on nitrides, SiC and diamond, and their differences were worse than predicting none (1.04 against 0.54 J/m²). The dipole is unchecked. Where two metals' barriers were calculated to differ by 0.65 eV or more, the measured difference was typically a third of that, so a ranking of metals is the calculation's, and may not hold in real contacts. The 25 electron barriers that were calculated at 0.6 eV or less, with 1.5 eV or more for holes, were 0.5 eV too low on average. About a fifth of the library was added after this comparison: most of its magnets, ordered alloys and semimetals, every crystal of over 24 atoms, and those with Pr, Nd or a noble gas. Eleven electron barriers with those metals, seven of them Cr's, were then 0.77 eV off, or 0.43 without Cr on BN, which was 2.2 eV too low. Three more were stopped unfinished.", "properties": {"electron barrier": {"bar": "missed, with an error in a change of substrate of 0.63 eV, against a bar of 0.40 and 1.31 for predicting no change", "least_change_taken_as_resolved": "0.65 eV"}, "hole barrier": {"bar": "missed, with an error in a change of substrate of 0.80 eV, against a bar of 0.40 and 1.71 for predicting no change", "least_change_taken_as_resolved": "0.8 eV"}}, "failed": {"a barrier's change between two metals on one substrate": "an error of 0.44 eV, against a bar of 0.40 and 0.38 for predicting no change", "work of separation": "an error in a change of 1.04 J/m², against a bar of 0.45 and 0.54 for predicting no change"}}, "known_limit": "Against measurements of liquid metals on crystals with a gap, this method's works of separation did worse than predicting no change. They are those of ideal, clean faces, and can be many times the measured ones, above all on diamond, SiC and nitrides.", "warnings": ["Nothing tests how far the two crystals would react in time, or whether this interface could be grown. Other faces, endings or oxygen contents can give very different values."], "substrate": {"formula": "MoSe2", "space_group": "P6_3/mmc", "lattice_lengths_A": [3.31, 3.31, 13.126], "face": "(0001)", "cells_in_the_ending": 1, "outer_planes_before_relaxing": "Se, Mo at 1.7 Å", "on_the_relaxed_bare_face": "each element's outermost atom lies at a depth of 0.0 Å for Se and 1.7 Å for Mo", "hse06_gap_eV": 1.4, "r2scan_rvv10_gap_without_spin_orbit_coupling_eV": 1.0, "spin_orbit_coupling_included": true, "bare_ionisation_energy_eV": 5.4, "bare_electron_affinity_eV": 4.0}, "film": {"formula": "ZrPtGe", "space_group": "Pnma", "lattice_lengths_A": [6.677, 3.977, 7.685], "face": "(001)", "cells_in_the_ending": 1, "outer_planes_before_relaxing": "Pt, Ge at 0.4 Å, Zr at 0.9 Å, Zr at 1.9 Å", "on_the_relaxed_bare_face": "each element's outermost atom lies at a depth of 0.0 Å for Ge, 0.0 Å for Pt and 0.7 Å for Zr", "note": "The lattice lengths are the unstrained crystal's, and the bare levels the strained film's.", "bare_work_function_eV": 4.49}, "fit": "3 cells of ZrPtGe(001) on 8 of MoSe₂(0001), with [100] along [11-20], in 75.9 Å² and 150 atoms; the film is strained by −0.9% and −3.9% in the plane and +2.4% along its normal", "values": {"electron_barrier_eV": 0.43, "hole_barrier_eV": 0.97, "work_of_separation_J_per_m2": 0.84, "shortest_distance_across_A": 2.55, "interface_dipole_eV": 0.07}, "standard_errors": {}, "definitions": {"electron_barrier_eV": "The substrate's conduction edge less the Fermi level.", "hole_barrier_eV": "The Fermi level less the substrate's valence edge.", "work_of_separation_J_per_m2": "The energy to part the interface into two relaxed slabs, with the film still strained.", "shortest_distance_across_A": "The shortest distance between an atom of the substrate and one of the film.", "interface_dipole_eV": "How far joining raises the film's levels against the substrate's, from where a common vacuum level puts them."}, "search": ["the learned potential PET-MAD, with D3's dispersion, relaxed 48 placings of 3 pairs of endings, and has a work of separation of 0.99 J/m² for this one", "MoSe₂ ends, before relaxing and in one cell of its face, in Se, Mo at 1.7 Å", "ZrPtGe ends, before relaxing and in one cell of its face, in Pt, Ge at 0.4 Å, Zr at 0.9 Å, Zr at 1.9 Å"], "other_endings": ["in the same DFT with ZrPtGe ending in Pt, Pt at 1.0 Å, Ge at 1.4 Å, Zr at 1.9 Å, which ranks 0.25 J/m² behind: electron barrier 0.55 eV, hole barrier 0.85 eV, dipole +0.18 eV and work of separation 0.70 J/m², with a bare work function of 4.72 eV for ZrPtGe and Pt–Se nearest across (its joined cell's furthest atom, of Ge, moved 0.48 Å)", "in the same DFT with ZrPtGe ending in Ge, Zr at 0.5 Å, Zr at 1.5 Å, Ge at 2.0 Å, which ranks 0.38 J/m² behind: electron barrier 0.33 eV, hole barrier 1.07 eV, dipole −0.42 eV and work of separation 0.57 J/m², with a bare work function of 3.90 eV for ZrPtGe and Ge–Se nearest across (its joined cell's furthest atom, of Ge, moved 0.26 Å)"], "bonding": "shortest distance across 2.55 Å (Pt–Se, the film's atom first); contacts within 1.17 times their covalent radii and 0.7 Å of both atoms' shortest: Pt–Se 4.0 per nm² at 2.55–2.58 Å, Ge–Se 1.3 per nm² at 2.76 Å, Zr–Se 4.0 per nm² at 3.14–3.26 Å", "structure": {"cell_A": [[6.62, 0.0, 0.0], [0.0, 11.466, 0.0], [0.0, 0.0, 50.4]], "symbols": "Se Mo Se Se Mo Se Se Mo Se Se Mo Se Se Mo Se Se Mo Se Se Mo Se Se Mo Se Se Mo Se Se Mo Se Se Mo Se Se Mo Se Se Mo Se Se Mo Se Se Mo Se Se Mo Se Se Mo Se Se Mo Se Se Mo Se Se Mo Se Se Mo Se Se Mo Se Se Mo Se Se Mo Se Se Mo Se Se Mo Se Se Mo Se Se Mo Se Se Mo Se Se Mo Se Se Mo Se Se Mo Se Pt Ge Zr Zr Ge Pt Pt Ge Zr Zr Ge Pt Pt Ge Zr Zr Ge Pt Pt Ge Zr Zr Ge Pt Pt Ge Zr Zr Ge Pt Pt Ge Zr Zr Ge Pt Pt Ge Zr Zr Ge Pt Pt Ge Zr Zr Ge Pt Pt Ge Zr Zr Ge Pt", "substrate_atoms": 96, "positions_from_the_learned_potential_A": [[1.66, 0.96, 7.31], [0.0, 1.91, 8.96], [1.66, 0.95, 10.61], [6.62, 1.91, 13.9], [1.66, 0.96, 15.56], [6.62, 1.91, 17.22], [1.66, 0.96, 20.46], [6.62, 1.91, 22.12], [1.66, 0.96, 23.78], [6.59, 1.91, 27.03], [1.62, 0.98, 28.69], [6.57, 1.93, 30.39], [4.97, 0.96, 7.31], [3.31, 1.91, 8.96], [4.97, 0.95, 10.61], [3.31, 1.91, 13.9], [4.96, 0.96, 15.56], [3.31, 1.91, 17.22], [4.96, 0.96, 20.46], [3.31, 1.91, 22.12], [4.96, 0.96, 23.78], [3.3, 1.91, 27.04], [4.95, 0.93, 28.69], [3.3, 1.91, 30.31], [3.31, 3.82, 7.31], [1.66, 4.78, 8.96], [3.31, 3.82, 10.61], [1.66, 4.78, 13.9], [3.31, 3.82, 15.56], [1.66, 4.78, 17.22], [3.31, 3.82, 20.46], [1.66, 4.78, 22.12], [3.31, 3.82, 23.78], [1.65, 4.74, 27.0], [3.31, 3.83, 28.68], [1.63, 4.76, 30.32], [1.66, 6.69, 7.31], [0.0, 7.64, 8.96], [1.66, 6.69, 10.61], [6.62, 7.64, 13.9], [1.66, 6.69, 15.56], [6.62, 7.64, 17.22], [1.66, 6.69, 20.46], [6.62, 7.64, 22.12], [1.66, 6.69, 23.78], [0.02, 7.65, 26.96], [1.64, 6.66, 28.63], [0.05, 7.65, 30.31], [0.0, 3.82, 7.31], [4.97, 4.78, 8.96], [0.0, 3.82, 10.61], [4.96, 4.78, 13.9], [6.62, 3.82, 15.56], [4.96, 4.78, 17.22], [6.62, 3.82, 20.46], [4.96, 4.78, 22.12], [6.62, 3.82, 23.78], [4.96, 4.77, 26.99], [6.59, 3.83, 28.68], [4.98, 4.84, 30.32], [4.97, 6.69, 7.31], [3.31, 7.64, 8.96], [4.97, 6.69, 10.61], [3.31, 7.64, 13.9], [4.96, 6.69, 15.56], [3.31, 7.64, 17.22], [4.96, 6.69, 20.46], [3.31, 7.64, 22.12], [4.96, 6.69, 23.78], [3.31, 7.65, 26.99], [5.0, 6.7, 28.63], [3.31, 7.63, 30.2], [3.31, 9.55, 7.31], [1.66, 10.51, 8.96], [3.31, 9.55, 10.61], [1.66, 10.51, 13.9], [3.31, 9.56, 15.56], [1.66, 10.51, 17.22], [3.31, 9.56, 20.46], [1.66, 10.51, 22.12], [3.31, 9.56, 23.78], [1.65, 10.55, 27.01], [3.31, 9.57, 28.66], [1.62, 10.53, 30.3], [0.0, 9.55, 7.31], [4.97, 10.51, 8.96], [0.0, 9.55, 10.61], [4.96, 10.51, 13.9], [6.62, 9.56, 15.56], [4.96, 10.51, 17.22], [6.62, 9.56, 20.46], [4.96, 10.51, 22.12], [6.62, 9.56, 23.78], [4.96, 10.51, 27.0], [0.0, 9.55, 28.64], [4.98, 10.44, 30.32], [4.55, 11.44, 43.08], [0.49, 11.44, 43.09], [2.36, 1.89, 42.43], [5.76, 1.89, 41.43], [3.73, 11.44, 40.79], [1.18, 11.44, 40.48], [3.1, 1.89, 39.37], [0.55, 1.89, 38.96], [5.28, 11.44, 38.51], [1.96, 11.44, 37.38], [3.86, 1.89, 36.95], [6.42, 1.89, 36.52], [4.51, 11.44, 35.46], [0.42, 11.44, 35.06], [2.38, 1.89, 34.56], [5.71, 1.88, 33.39], [3.72, 0.05, 32.98], [1.19, 11.22, 32.74], [4.55, 3.8, 43.08], [0.49, 3.8, 43.09], [2.36, 5.71, 42.43], [5.76, 5.71, 41.43], [3.73, 3.8, 40.79], [1.18, 3.8, 40.48], [3.1, 5.71, 39.37], [0.55, 5.71, 38.96], [5.28, 3.8, 38.51], [1.95, 3.8, 37.38], [3.86, 5.71, 36.94], [6.42, 5.7, 36.53], [4.51, 3.8, 35.47], [0.42, 3.8, 35.04], [2.41, 5.75, 34.51], [5.6, 5.69, 33.38], [3.77, 3.73, 33.0], [1.26, 3.95, 32.74], [4.55, 7.62, 43.08], [0.49, 7.62, 43.09], [2.36, 9.53, 42.43], [5.76, 9.53, 41.43], [3.73, 7.62, 40.79], [1.18, 7.62, 40.48], [3.1, 9.53, 39.37], [0.55, 9.53, 38.96], [5.28, 7.62, 38.51], [1.95, 7.62, 37.38], [3.87, 9.53, 36.95], [6.42, 9.53, 36.53], [4.5, 7.62, 35.44], [0.39, 7.62, 35.06], [2.41, 9.5, 34.54], [5.57, 9.57, 33.38], [3.7, 7.62, 32.91], [1.05, 7.74, 32.71]], "relaxed_positions_A": [[1.66, 0.96, 7.31], [0.0, 1.91, 8.96], [1.66, 0.95, 10.61], [6.62, 1.91, 13.9], [1.66, 0.96, 15.56], [6.62, 1.91, 17.22], [1.66, 0.96, 20.46], [6.62, 1.91, 22.12], [1.66, 0.96, 23.78], [6.6, 1.89, 27.03], [1.64, 0.97, 28.68], [6.59, 1.91, 30.41], [4.97, 0.96, 7.31], [3.31, 1.91, 8.96], [4.97, 0.95, 10.61], [3.31, 1.91, 13.9], [4.96, 0.96, 15.56], [3.31, 1.91, 17.22], [4.96, 0.96, 20.46], [3.31, 1.91, 22.12], [4.96, 0.96, 23.78], [3.33, 1.9, 27.04], [4.98, 0.91, 28.7], [3.31, 1.91, 30.32], [3.31, 3.82, 7.31], [1.66, 4.78, 8.96], [3.31, 3.82, 10.61], [1.66, 4.78, 13.9], [3.31, 3.82, 15.56], [1.66, 4.78, 17.22], [3.31, 3.82, 20.46], [1.66, 4.78, 22.12], [3.31, 3.82, 23.78], [1.67, 4.71, 26.99], [3.34, 3.82, 28.68], [1.65, 4.75, 30.32], [1.66, 6.69, 7.31], [0.0, 7.64, 8.96], [1.66, 6.69, 10.61], [6.62, 7.64, 13.9], [1.66, 6.69, 15.56], [6.62, 7.64, 17.22], [1.66, 6.69, 20.46], [6.62, 7.64, 22.12], [1.66, 6.69, 23.78], [0.06, 7.64, 26.94], [1.69, 6.65, 28.59], [0.12, 7.64, 30.3], [0.0, 3.82, 7.31], [4.97, 4.78, 8.96], [0.0, 3.82, 10.61], [4.96, 4.78, 13.9], [6.62, 3.82, 15.56], [4.96, 4.78, 17.22], [6.62, 3.82, 20.46], [4.96, 4.78, 22.12], [6.62, 3.82, 23.78], [4.98, 4.76, 26.99], [6.61, 3.81, 28.66], [5.01, 4.85, 30.32], [4.97, 6.69, 7.31], [3.31, 7.64, 8.96], [4.97, 6.69, 10.61], [3.31, 7.64, 13.9], [4.96, 6.69, 15.56], [3.31, 7.64, 17.22], [4.96, 6.69, 20.46], [3.31, 7.64, 22.12], [4.96, 6.69, 23.78], [3.35, 7.65, 26.95], [5.03, 6.7, 28.6], [3.34, 7.62, 30.19], [3.31, 9.55, 7.31], [1.66, 10.51, 8.96], [3.31, 9.55, 10.61], [1.66, 10.51, 13.9], [3.31, 9.56, 15.56], [1.66, 10.51, 17.22], [3.31, 9.56, 20.46], [1.66, 10.51, 22.12], [3.31, 9.56, 23.78], [1.68, 10.55, 26.99], [3.33, 9.56, 28.64], [1.64, 10.52, 30.32], [0.0, 9.55, 7.31], [4.97, 10.51, 8.96], [0.0, 9.55, 10.61], [4.96, 10.51, 13.9], [6.62, 9.56, 15.56], [4.96, 10.51, 17.22], [6.62, 9.56, 20.46], [4.96, 10.51, 22.12], [6.62, 9.56, 23.78], [4.99, 10.51, 26.99], [0.04, 9.54, 28.62], [5.02, 10.42, 30.32], [4.53, 11.46, 43.1], [0.47, 11.46, 43.11], [2.33, 1.9, 42.45], [5.73, 1.9, 41.44], [3.7, 11.45, 40.81], [1.15, 11.45, 40.5], [3.07, 1.9, 39.39], [0.53, 1.9, 38.98], [5.25, 11.46, 38.53], [1.93, 11.45, 37.38], [3.84, 1.9, 36.97], [6.42, 1.9, 36.53], [4.49, 11.45, 35.49], [0.4, 11.45, 35.06], [2.38, 1.9, 34.6], [5.69, 1.89, 33.42], [3.7, 0.06, 33.04], [1.16, 11.27, 32.72], [4.53, 3.81, 43.1], [0.47, 3.81, 43.11], [2.33, 5.72, 42.45], [5.73, 5.72, 41.44], [3.7, 3.81, 40.81], [1.15, 3.81, 40.5], [3.07, 5.72, 39.39], [0.53, 5.72, 38.98], [5.25, 3.81, 38.53], [1.92, 3.82, 37.38], [3.84, 5.73, 36.97], [6.4, 5.72, 36.53], [4.49, 3.81, 35.5], [0.41, 3.82, 35.05], [2.38, 5.75, 34.57], [5.56, 5.7, 33.42], [3.73, 3.74, 33.05], [1.2, 3.95, 32.73], [4.53, 7.63, 43.1], [0.47, 7.63, 43.11], [2.33, 9.54, 42.45], [5.73, 9.55, 41.44], [3.7, 7.63, 40.81], [1.15, 7.63, 40.5], [3.07, 9.54, 39.39], [0.53, 9.54, 38.98], [5.25, 7.63, 38.53], [1.92, 7.63, 37.39], [3.84, 9.54, 36.97], [6.41, 9.55, 36.53], [4.46, 7.64, 35.46], [0.37, 7.63, 35.07], [2.37, 9.51, 34.58], [5.53, 9.58, 33.4], [3.64, 7.63, 32.94], [0.97, 7.7, 32.7]], "largest_force_eV_per_A": 0.064}, "run_times": ["structure search with the learned potential PET-MAD and D3 (150 atoms): 297 s on 16 vCPUs (AMD EPYC).", "r²SCAN+rVV10 potentials and edges of a bulk crystal in our DFT code (6 atoms): 5 s on 16 vCPUs (AMD EPYC).", "HSE06 band edges of a bulk crystal in our DFT code (6 atoms): 9 s on 16 vCPUs (AMD EPYC).", "r²SCAN+rVV10 relaxation of a slab in our DFT code, 7 runs (54 to 150 atoms): 76 to 910 s each on 16 vCPUs (AMD EPYC).", "r²SCAN+rVV10 single point of a slab in our DFT code, 3 runs (150 atoms): 420 to 531 s each on 60 vCPUs (Intel Xeon).", "r²SCAN+rVV10 single point of a slab in our DFT code, 4 runs (54 to 96 atoms): 97 to 294 s each on 16 vCPUs (AMD EPYC, Intel Xeon)."]}